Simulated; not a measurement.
{"what": "One Cl atom of 5 eV hits Si(100)-(2×1), with one Cl on each dimer atom, along the normal, as an ion from a plasma would", "aimed_at": "a point 0.1 Å from the highest Si atom", "series": "Other records change one of the energy, the projectile, the angle, the aim and the surface.", "method": "Born–Oppenheimer dynamics on r²SCAN forces from plane-wave PAW DFT in VASP, at a cutoff of 400 eV, with the PAW files Si_GW, H_GW and Cl_h, the Γ point, Gaussian smearing of 0.08 eV and no dipole correction. Our script moved the atoms by velocity Verlet, with a varying time step. The slab was relaxed in r²SCAN, to forces of 0.03 eV/Å, and starts at rest, with no thermal or zero-point motion. The Cl arrives as a neutral atom with 5 eV far from the surface, and stands for an ion that has been neutralised on its way in. It starts spin-polarised, and the total spin is free to change. The atoms at the slab's back are on weak springs, with friction and a mass of at least 16 daltons, so that they take up the shock as a deep solid would. Atoms over 6.1 Å to the side of the first contact have a weaker friction, which takes up what would have spread sideways, unless the projectile has touched them or they're off their sites. Spin-polarised states are tried as atoms come loose. They're also tried every 70 steps while a bond is broken. If a trial's state is lower, and the atom or group that gains the moment is loose, that gets the difference back as motion, having been pulled back by too high a state. Otherwise the difference is lost. Whatever comes clear of the slab is taken out of the cell, and its energy is corrected for the rest of its way by calculating it and the slab apart. The run ends 60 fs after the last atom had 1 eV or was on its way out, or at a limit of time or steps. It goes on for up to 510 fs after the hardest collision while a halogen, or a projectile heavier than He, is driven in and most of the energy is potential, since it may then rebound. If a bond has changed, an atom other than H is over 2 Å from its place, or the slab has gained or lost an atom, it's then relaxed with its back held, which is a sudden quench.", "surface": "The slab was cut from the bulk crystal, with 7 atomic layers and an H-capped back. The lowest 2 layers and their H are held. For this impact it was repeated sideways, to 2 times the area and thickened by 2.7 Å of its crystal. The cell is Si₁₄₄Cl₁₆H₃₂, over 236 Å², and 13.6 Å thick. Here only 64 atoms count as its back, and the rest are free.", "known_errors": "This is one trajectory, and no yield or mean. The first collision changes smoothly with the aim and the energy, but what leaves and what damage stays can change wholly with a shift of a few tenths of an Å, as a real surface's vibrations would bring. The surface is undamaged, where one under a plasma is soon disordered. The electrons stay in their ground state, so an ion's neutralisation energy and any heating of the electrons are left out. Along the part of its path that lies no more than 1 Å outside the slab, Lindhard and Scharff's formula puts the projectile's loss to them at 0.2 eV (3% of its energy), which is only a rough guide for so slow an atom. The usual cells' sizes and frictions were tested with the learned potential NEP89 and a ZBL repulsion, on 780 impacts of Ar at 25 to 75 eV on 13 surfaces, against cells of about 800 to 1,500 atoms, which for the amorphous ones were wider but no deeper. The projectile's fate was the same in 97%, and the energy that it kept differed by a mean 0.4% of the impact's. Where either cell lost an atom off its top, both lost as many in about 70%. The counts of broken bonds differed by 28% of their mean. This sort of impact hasn't been checked against measurements.", "depths": "Depths count down from the host's top, which is the highest atom of its own elements in the slab at rest, outside any loose molecule, and are negative above that. Bonds are judged by distance.", "first_atoms_near_the_line_of_flight_in_r²SCAN": [{"atom": "Cl", "depth_Å": -1.93, "off_the_line_by_Å": 0.75, "bonded_to": "1 Si", "its_shortest_bond_Å": 2.06, "Bader_charge_e": -0.73}, {"atom": "Si", "depth_Å": 0.0, "off_the_line_by_Å": 0.1, "bonded_to": "3 Si and 1 Cl", "its_shortest_bond_Å": 2.06, "Bader_charge_e": 0.68}, {"atom": "Si", "depth_Å": 1.21, "off_the_line_by_Å": 1.95, "bonded_to": "4 Si", "its_shortest_bond_Å": 2.35}, {"atom": "Si", "depth_Å": 4.02, "off_the_line_by_Å": 1.18, "bonded_to": "4 Si", "its_shortest_bond_Å": 2.33}], "outcome_in_r²SCAN": "The Cl stays, and once relaxed lies 2.2 Å above the host's top, bonded to 1 Si (2.08 Å). Nothing leaves within 345 fs. Once relaxed, atoms of the slab that have moved by over 1 Å: 1 Cl (it began 1.9 Å above the host's top). The furthest move is 1.09 Å. Bonds between its remaining atoms that are broken: 1 Si–Si. New ones: none.", "the_trajectory_in_r²SCAN": {"fs": 345, "steps": 133, "the_projectile's_greatest_depth_Å": -1.48, "its_closest_approaches_Å": {"Cl": 1.85, "Si": 1.79}, "greatest_kinetic_energy_of_one_of_the_slab's_atoms_eV": {"Si": {"in_the_trajectory": 1.68, "from_a_head-on_collision_of_two_free_atoms": 4.93}, "Cl": {"in_the_trajectory": 3.24, "from_a_head-on_collision_of_two_free_atoms": 5.0}}, "where_the_energy_is_at_the_end_eV": {"the_motion_of_all_that_left": 0.0, "the_motion_of_all_that_stayed": 2.78, "potential_energy": 1.75, "taken_up_by_friction": 0.37, "lost_by_the_total's_error": 0.1}, "some_steps": {"columns": ["fs", "the projectile's depth, Å", "its kinetic energy, eV", "its nearest atom, Å", "the slab's kinetic energy, eV", "the potential energy, eV"], "rows": [[1.3, -5.57, 5.22, "Cl 3.71", 0.0, -0.22], [13.1, -4.94, 5.25, "Cl 3.10", 0.0, -0.25], [24.9, -4.31, 5.12, "Cl 2.50", 0.01, -0.09], [37.4, -3.69, 3.49, "Cl 1.96", 0.19, 1.35], [44.2, -3.44, 1.86, "Cl 1.85", 0.9, 2.29], [60.0, -3.17, 1.02, "Cl 2.32", 3.43, 0.58], [88.4, -3.0, 0.78, "Cl 2.54", 3.13, 1.14], [129.9, -2.91, 0.17, "Cl 2.52", 1.57, 3.27], [171.9, -3.01, 0.08, "Si 3.11", 1.66, 3.23], [213.7, -2.69, 0.65, "Si 2.54", 2.78, 1.46], [285.3, -1.88, 0.34, "Si 2.50", 2.83, 1.57], [324.3, -1.51, 0.74, "Si 1.99", 1.82, 2.05]]}}, "the_hardest_collision": {"about": "The step with the greatest force on the projectile, before anything had left. Its potential energy counts from the slab at rest and the projectile far away, and is a single point in each method on r²SCAN's structures. ", "fs": 44.2, "depth_Å": -3.44, "nearest_atom": "Cl", "distance_Å": 1.85, "r²SCAN_force_eV_per_Å": 8.7, "the_projectile's_kinetic_energy_eV": 1.86, "potential_energy_eV": {"r²SCAN": 2.29, "r²SCAN+rVV10": 2.18, "PBEsol": 1.65, "RPBE": 2.4}, "the_methods'_spread": "0.75 eV, which is 15% of the impact's energy"}, "afterwards": {"about": "The slab was relaxed in r²SCAN to forces of 0.06 eV/Å, which can leave a few tenths of an eV of strain. The lasting energy is that of this slab over the untouched slab's and the free projectile's. The other methods' are single points on r²SCAN's structures. One k-point couples the damage to its periodic images, so each method's value includes +0.11 eV, by which a shifted 2×2 mesh changes r²SCAN's on the same structures.", "lasting_energy_eV (negative is downhill)": {"r²SCAN": -1.21, "r²SCAN+rVV10": -1.41, "PBEsol": -1.58, "RPBE": -0.57}, "methods_on_its_sign": "they agree", "starting_places_with_no_like_atom_within_1_Å": "1 Cl", "net_moment_before_and_after_μB": [0.0, 1.0], "the_projectile's_place": "2.21 -0.14 2.25", "the_furthest_moves_of_over_1_Å": ["Cl from 2.11 -2.23 1.94 to 2.07 -3.18 1.39"]}, "starting_structure": {"about": "36 atoms at and beneath the first contact, relaxed in r²SCAN. All places are in Cartesian Å, with x and y from the aim, and z from the host's top. The line of flight crosses x = y = 0 at z = 0.00.", "cell": [[10.872, 10.872, 0.0], [-10.872, 10.872, 0.0], [0.0, 0.0, 27.6]], "r²SCAN_gap_on_these_k-points_eV": 1.22, "atoms": ["Cl 2.11 -2.23 1.94", "Cl -3.33 3.20 1.94", "Cl 4.82 0.48 1.94", "Cl -0.61 -4.95 1.94", "Cl -0.59 0.46 1.93", "Cl 2.13 3.18 1.93", "Cl -3.31 -2.25 1.93", "Si 1.62 -1.74 0.00", "Si 4.33 0.97 0.00", "Si -1.10 -4.46 0.00", "Si -3.82 3.69 0.00", "Si -0.09 -0.03 0.00", "Si 2.62 2.68 0.00", "Si -2.81 -2.75 0.00", "Si 3.41 -0.82 -1.21", "Si 0.69 -3.54 -1.21", "Si -2.02 4.61 -1.21", "Si -4.74 1.90 -1.21", "Si 0.83 1.76 -1.21", "Si -1.89 -0.96 -1.21", "Si 3.55 4.48 -1.21", "Si -4.61 -3.67 -1.21", "Si -0.60 3.19 -2.45", "Si -3.32 0.47 -2.45", "Si 4.84 -2.25 -2.45", "Si 2.12 -4.96 -2.45", "Si 2.12 0.47 -2.69", "Si -0.59 -2.25 -2.69", "Si -1.96 1.83 -3.84", "Si 0.76 4.54 -3.84", "Si -4.67 -0.89 -3.84", "Si 0.77 -0.89 -4.02", "Si 3.48 1.82 -4.02", "Si -1.95 -3.61 -4.02", "Si -0.62 0.49 -5.29", "Si 2.15 -2.28 -5.29"]}, "run_times": ["r²SCAN relaxation in VASP (192 atoms): 1,309 s on 32 vCPUs (AMD EPYC).", "single points of a free atom or molecule in VASP, in several spin states (r²SCAN) (1 atoms): 28 s on 16 vCPUs (AMD EPYC).", "a leg of a r²SCAN trajectory in VASP, 5 runs (193 atoms): 3,636 to 12,958 s each on 32 vCPUs (AMD EPYC).", "r²SCAN relaxation in VASP, after an impact (193 atoms): 6,166 s on 32 vCPUs (AMD EPYC).", "single points in VASP (r²SCAN, r²SCAN+rVV10, PBEsol, RPBE), 3 runs (192 to 193 atoms): 635 to 1,764 s each on 32 vCPUs (AMD EPYC).", "single points of a free atom or molecule in VASP, in several spin states (r²SCAN, r²SCAN+rVV10, PBEsol, RPBE) (1 atoms): 68 s on 16 vCPUs (AMD EPYC).", "single point in VASP (r²SCAN), 2 runs (192 to 193 atoms): 911 to 1,303 s each on 32 vCPUs (AMD EPYC, Intel Xeon).", "r²SCAN single point in VASP, with Bader's charges by critic2 (192 atoms): 836 s on 32 vCPUs (Intel Xeon)."]}